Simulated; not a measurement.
{"material": "Fm-3m PbSe(111) on P6₃/m Si₃N₄(10-10)", "family": "junctions of semiconductors and insulators", "design": {"substrate": "Si3N4", "film": "PbSe", "fit": 1}, "method": "One abrupt interface between two stoichiometric slabs in vacuum, at 0 K, with the film strained to the substrate. Indices are on the axes of each space group's standard setting. Each crystal was relaxed beforehand in r²SCAN+rVV10 in VASP. The learned potential PET-MAD ranked its faces and endings, and with D3 chose the arrangement, and but for magnetic metals and some other magnets set the film's thinning and inner displacements and each slab's far face, which DFT holds as they are. r²SCAN+rVV10 in our DFT code (PAW, 480 eV, dipole correction) relaxed up to 6 Å on each side of the interface, and the same atoms of each slab alone, for up to three pairs of endings. The values are those of the pair with the highest work of separation less the cost of its two cuts, which is the potential's less what the bare slabs gain in DFT. Band edges are those of the unstrained bulk crystals in HSE06, plus any spin–orbit shift, lined up by the atoms' potentials in each slab's middle, and followed to the interface along any field there. The spin–orbit shifts of PbSe are HSE06's own, on that build. They're how far the whole zone's edges move, against the mean potential, when the coupling is turned on.", "check_against_measurements": {"summary": "The valence offsets were compared with published measurements on 103 pairs, whatever face was measured, and the conduction offsets on 40, many of them derived from measured gaps. They were 0.91 and 0.93 eV off (root mean square). Half of the valence offsets were within 0.38 eV, but 19 missed by over 1 eV, and the worst by 3.9 eV. Sorted afterwards, those with a face that is said to be made neutral by a partly filled plane, or with a warning of a field, did no better than predicting no change, and those with a gap of over 6 eV were about 1.2 eV off. The work and the dipole are unchecked. About a fifth of the library was added after this comparison: most of its magnets, ordered alloys and semimetals, every crystal of over 24 atoms, and those with Pr, Nd or a noble gas.", "properties": {"valence offset": {"bar": "missed, with a mean error in a change of 0.92 eV, against a bar of 0.35 and 1.76 for predicting no change", "least_change_taken_as_resolved": "0.95 eV"}, "conduction offset": {"bar": "missed, with a mean error in a change of 0.70 eV, against a bar of 0.35 and 1.42 for predicting no change", "least_change_taken_as_resolved": "0.95 eV"}}}, "known_limit": "Our DFT code often warns that a k-mesh, which is shifted off Γ, lacks the crystal's symmetry. For 107 bulk crystals with that warning, the HSE06 gaps were within 0.1 eV of VASP's. Its effect on the slabs is untested.", "warnings": ["Nothing tests how far the two crystals would react in time, or whether this interface could be grown. Other faces, endings or oxygen contents can give very different values."], "caution": "Some of these results are doubtful; see the notes after them.", "substrate": {"formula": "Si3N4", "space_group": "P6_3/m", "lattice_lengths_A": [7.597, 7.597, 2.903], "face": "(10-10)", "cells_in_the_ending": 1, "outer_planes_before_relaxing": "Si, N₃ at 0.6 Å, Si at 1.1 Å, Si at 1.5 Å", "on_the_relaxed_bare_face": "each element's outermost atom lies at a depth of 0.0 Å for N and 0.1 Å for Si", "hse06_gap_eV": 5.78, "r2scan_rvv10_gap_without_spin_orbit_coupling_eV": 4.97, "spin_orbit_coupling_included": false, "bare_ionisation_energy_eV": 7.37, "bare_electron_affinity_eV": 1.59}, "film": {"formula": "PbSe", "space_group": "Fm-3m", "lattice_lengths_A": [6.145, 6.145, 6.145], "face": "(111)", "cells_in_the_ending": 2, "outer_planes_before_relaxing": "Pb, Se₂ at 1.8 Å", "on_the_relaxed_bare_face": "each element's outermost atom lies at a depth of 0.0 Å for Pb and 1.3 Å for Se", "note": "The lattice lengths are the unstrained crystal's, and the bare levels the strained film's.", "hse06_gap_eV": 0.15, "r2scan_rvv10_gap_without_spin_orbit_coupling_eV": 0.57, "spin_orbit_coupling_included": true, "bare_ionisation_energy_eV": 4.09, "bare_electron_affinity_eV": 3.94}, "fit": "4 cells of PbSe(111) on 3 of Si₃N₄(10-10), with [11-2] along [1-210], in 66.2 Å² and 182 atoms; the film is strained by +0.9% and +0.2% in the plane and −0.7% along its normal", "values": {"valence_offset_eV": 1.26, "conduction_offset_eV": -4.37, "work_of_separation_J_per_m2": 1.51, "shortest_distance_across_A": 2.21, "interface_dipole_eV": -2.02, "alignment": "straddling (type I), with the lower conduction edge in PbSe and the higher valence edge in PbSe"}, "standard_errors": {}, "definitions": {"valence_offset_eV": "The film's valence edge less the substrate's.", "conduction_offset_eV": "The film's conduction edge less the substrate's.", "work_of_separation_J_per_m2": "The energy to part the interface into two relaxed slabs, with the film still strained.", "shortest_distance_across_A": "The shortest distance between an atom of the substrate and one of the film.", "interface_dipole_eV": "How far joining raises the film's levels against the substrate's, from where a common vacuum level puts them."}, "search": ["the learned potential PET-MAD, with D3's dispersion, relaxed 32 placings, and has a work of separation of 1.50 J/m² for this one", "Si₃N₄ ends, before relaxing and in one cell of its face, in Si, N₃ at 0.6 Å, Si at 1.1 Å, Si at 1.5 Å", "PbSe(111) is made neutral by a partly filled outer plane, and ends, before relaxing and in 2 cells of its face, in Pb, Se₂ at 1.8 Å"], "other_endings": [], "bonding": "shortest distance across 2.21 Å (Pb–N, the film's atom first); contacts within 1.17 times their covalent radii and 0.7 Å of both atoms' shortest: Pb–N 3.0 per nm² at 2.21–2.24 Å, Se–Si 4.5 per nm² at 2.31–2.46 Å", "structure": {"cell_A": [[0.0, 7.597, 0.0], [-8.708, 0.0, 0.0], [0.0, 0.0, 57.6]], "symbols": "Si N N N Si Si N N Si Si N N N Si Si N N N Si Si N N Si Si N N N Si Si N N N Si Si N N Si Si N N N Si Si N N N Si Si N N Si Si N N N Si Si N N N Si Si N N Si Si N N N Si Si N N N Si Si N N Si Si N N N Si Si N N N Si Si N N Si Si N N N Si Si N N N Si Si N N Si Si N N N Si Si N N N Si Si N N Si Si N N N Si Pb Se Se Pb Pb Se Se Pb Pb Se Se Pb Pb Se Se Pb Pb Se Se Pb Pb Se Se Pb Pb Se Se Pb Pb Se Se Pb Pb Se Se Pb Pb Se Se Pb Pb Se Se Pb Pb Se Se Pb Pb Se Se Pb Pb Se Se Pb", "substrate_atoms": 126, "positions_from_the_learned_potential_A": [[-5.08, 7.37, 7.18], [-3.63, 3.79, 7.0], [-3.63, 6.57, 7.12], [-5.08, 1.39, 7.3], [-3.63, 2.33, 7.7], [-3.63, 5.01, 8.07], [-5.08, 5.27, 9.03], [-3.63, 2.35, 9.46], [-5.08, 2.41, 10.4], [-5.08, 5.4, 10.76], [-3.63, 6.23, 11.21], [-5.08, 1.01, 11.42], [-5.08, 3.8, 11.43], [-3.63, 0.22, 11.91], [-5.08, 3.58, 13.15], [-3.63, 7.6, 13.63], [-3.63, 2.78, 13.65], [-5.08, 5.17, 13.85], [-3.63, 6.0, 14.3], [-3.63, 1.38, 14.67], [-5.08, 1.41, 15.62], [-3.63, 6.19, 16.02], [-5.08, 6.22, 16.97], [-5.08, 1.59, 17.34], [-3.63, 2.43, 17.79], [-5.08, 4.82, 17.99], [-5.08, 0.0, 18.02], [-3.63, 4.01, 18.49], [-5.08, 7.38, 19.73], [-3.63, 3.81, 20.2], [-3.63, 6.59, 20.24], [-5.09, 1.38, 20.38], [-3.64, 2.21, 20.82], [-3.63, 5.19, 21.26], [-5.08, 5.26, 22.21], [-3.66, 2.35, 22.52], [-5.07, 2.36, 23.52], [-5.08, 5.26, 23.95], [-3.63, 6.08, 24.46], [-5.04, 0.9, 24.56], [-5.08, 3.69, 24.52], [-3.54, 0.12, 24.88], [-2.18, 7.37, 7.18], [-0.72, 3.79, 7.0], [-0.73, 6.57, 7.12], [-2.18, 1.39, 7.3], [-0.73, 2.33, 7.7], [-0.73, 5.01, 8.07], [-2.18, 5.27, 9.03], [-0.73, 2.35, 9.46], [-2.18, 2.41, 10.4], [-2.18, 5.4, 10.76], [-0.73, 6.23, 11.21], [-2.18, 1.01, 11.42], [-2.18, 3.8, 11.43], [-0.73, 0.22, 11.91], [-2.18, 3.58, 13.15], [-0.73, 7.6, 13.63], [-0.73, 2.78, 13.65], [-2.18, 5.17, 13.85], [-0.73, 6.0, 14.3], [-0.73, 1.38, 14.67], [-2.18, 1.41, 15.62], [-0.73, 6.19, 16.02], [-2.18, 6.22, 16.97], [-2.18, 1.59, 17.34], [-0.73, 2.43, 17.79], [-2.18, 4.82, 17.99], [-2.18, 0.0, 18.02], [-0.73, 4.01, 18.49], [-2.18, 7.38, 19.73], [-0.72, 3.82, 20.21], [-0.72, 6.58, 20.25], [-2.17, 1.39, 20.39], [-0.71, 2.21, 20.84], [-0.72, 5.18, 21.28], [-2.18, 5.22, 22.21], [-0.67, 2.37, 22.55], [-2.18, 2.39, 23.4], [-2.2, 5.22, 23.95], [-0.73, 6.03, 24.5], [-2.16, 0.83, 24.14], [-2.21, 3.64, 24.51], [-0.81, 0.08, 24.88], [-7.98, 7.37, 7.18], [-6.53, 3.79, 7.0], [-6.53, 6.57, 7.12], [-7.98, 1.39, 7.3], [-6.53, 2.33, 7.7], [-6.53, 5.01, 8.07], [-7.98, 5.27, 9.03], [-6.53, 2.35, 9.46], [-7.98, 2.41, 10.4], [-7.98, 5.4, 10.76], [-6.53, 6.23, 11.21], [-7.98, 1.01, 11.42], [-7.98, 3.8, 11.43], [-6.53, 0.22, 11.91], [-7.98, 3.58, 13.15], [-6.53, 7.6, 13.63], [-6.53, 2.78, 13.65], [-7.98, 5.17, 13.85], [-6.53, 6.0, 14.3], [-6.53, 1.38, 14.67], [-7.98, 1.41, 15.62], [-6.53, 6.19, 16.02], [-7.98, 6.22, 16.97], [-7.98, 1.59, 17.34], [-6.53, 2.43, 17.79], [-7.98, 4.82, 17.99], [-7.98, 0.0, 18.02], [-6.53, 4.01, 18.49], [-7.98, 7.38, 19.73], [-6.53, 3.8, 20.23], [-6.54, 6.58, 20.24], [-7.98, 1.38, 20.38], [-6.53, 2.19, 20.87], [-6.53, 5.18, 21.27], [-7.97, 5.21, 22.26], [-6.54, 2.25, 22.61], [-7.98, 2.35, 23.57], [-7.97, 5.21, 24.02], [-6.53, 6.08, 24.55], [-8.02, 0.87, 24.59], [-7.99, 3.64, 24.69], [-6.52, 0.11, 25.11], [-3.83, 2.29, 50.6], [-3.84, 4.59, 49.09], [-6.01, 1.01, 49.23], [-3.83, 7.22, 47.31], [-6.01, 3.46, 47.43], [-3.83, 2.06, 45.56], [-6.01, 6.0, 45.63], [-3.83, 4.65, 43.83], [-6.01, 0.86, 43.83], [-3.83, 7.19, 42.07], [-6.01, 3.39, 42.07], [-3.83, 2.12, 40.31], [-6.01, 5.92, 40.31], [-3.83, 4.65, 38.54], [-6.01, 0.86, 38.54], [-3.83, 7.19, 36.78], [-6.01, 3.39, 36.78], [-3.83, 2.12, 35.02], [-6.01, 5.92, 35.02], [-3.83, 4.65, 33.26], [-6.01, 0.86, 33.26], [-3.83, 7.15, 31.72], [-6.01, 3.3, 31.31], [-3.83, 2.23, 29.63], [-5.95, 6.06, 29.59], [-3.71, 4.51, 28.04], [-6.41, 0.45, 27.4], [-6.19, 3.47, 26.45], [-8.18, 2.29, 50.6], [-8.19, 4.59, 49.09], [-1.65, 1.01, 49.23], [-8.18, 7.22, 47.31], [-1.66, 3.46, 47.43], [-8.19, 2.06, 45.56], [-1.65, 6.0, 45.63], [-8.19, 4.65, 43.83], [-1.65, 0.86, 43.83], [-8.19, 7.19, 42.07], [-1.65, 3.39, 42.07], [-8.19, 2.12, 40.31], [-1.65, 5.92, 40.31], [-8.19, 4.65, 38.54], [-1.65, 0.86, 38.54], [-8.19, 7.19, 36.78], [-1.65, 3.39, 36.78], [-8.19, 2.12, 35.02], [-1.65, 5.92, 35.02], [-8.19, 4.65, 33.26], [-1.65, 0.86, 33.26], [-8.14, 7.18, 31.57], [-1.7, 3.38, 31.38], [-8.19, 2.28, 29.72], [-1.78, 6.03, 29.6], [-8.21, 4.87, 28.36], [-2.16, 0.18, 26.91], [-1.16, 3.25, 26.42]], "relaxed_positions_A": [[-5.08, 7.37, 7.18], [-3.63, 3.79, 7.0], [-3.63, 6.57, 7.12], [-5.08, 1.39, 7.3], [-3.63, 2.33, 7.7], [-3.63, 5.01, 8.07], [-5.08, 5.27, 9.03], [-3.63, 2.35, 9.46], [-5.08, 2.41, 10.4], [-5.08, 5.4, 10.76], [-3.63, 6.23, 11.21], [-5.08, 1.01, 11.42], [-5.08, 3.8, 11.43], [-3.63, 0.22, 11.91], [-5.08, 3.58, 13.15], [-3.63, 7.6, 13.63], [-3.63, 2.78, 13.65], [-5.08, 5.17, 13.85], [-3.63, 6.0, 14.3], [-3.63, 1.38, 14.67], [-5.08, 1.41, 15.62], [-3.63, 6.19, 16.02], [-5.08, 6.22, 16.97], [-5.08, 1.59, 17.34], [-3.63, 2.43, 17.79], [-5.08, 4.82, 17.99], [-5.08, 0.0, 18.02], [-3.63, 4.01, 18.49], [-5.08, 7.38, 19.73], [-3.63, 3.82, 20.21], [-3.63, 6.58, 20.24], [-5.09, 1.38, 20.38], [-3.64, 2.21, 20.82], [-3.63, 5.19, 21.27], [-5.08, 5.25, 22.22], [-3.66, 2.36, 22.53], [-5.07, 2.36, 23.53], [-5.08, 5.26, 23.97], [-3.63, 6.08, 24.47], [-5.04, 0.9, 24.57], [-5.09, 3.69, 24.54], [-3.54, 0.12, 24.89], [-2.18, 7.37, 7.18], [-0.72, 3.79, 7.0], [-0.73, 6.57, 7.12], [-2.18, 1.39, 7.3], [-0.73, 2.33, 7.7], [-0.73, 5.01, 8.07], [-2.18, 5.27, 9.03], [-0.73, 2.35, 9.46], [-2.18, 2.41, 10.4], [-2.18, 5.4, 10.76], [-0.73, 6.23, 11.21], [-2.18, 1.01, 11.42], [-2.18, 3.8, 11.43], [-0.73, 0.22, 11.91], [-2.18, 3.58, 13.15], [-0.73, 7.6, 13.63], [-0.73, 2.78, 13.65], [-2.18, 5.17, 13.85], [-0.73, 6.0, 14.3], [-0.73, 1.38, 14.67], [-2.18, 1.41, 15.62], [-0.73, 6.19, 16.02], [-2.18, 6.22, 16.97], [-2.18, 1.59, 17.34], [-0.73, 2.43, 17.79], [-2.18, 4.82, 17.99], [-2.18, 0.0, 18.02], [-0.73, 4.01, 18.49], [-2.18, 7.38, 19.73], [-0.72, 3.82, 20.21], [-0.72, 6.58, 20.25], [-2.17, 1.39, 20.39], [-0.71, 2.21, 20.84], [-0.72, 5.18, 21.28], [-2.18, 5.22, 22.22], [-0.68, 2.37, 22.55], [-2.18, 2.38, 23.41], [-2.2, 5.22, 23.97], [-0.73, 6.02, 24.52], [-2.16, 0.83, 24.15], [-2.21, 3.64, 24.53], [-0.81, 0.08, 24.9], [-7.98, 7.37, 7.18], [-6.53, 3.79, 7.0], [-6.53, 6.57, 7.12], [-7.98, 1.39, 7.3], [-6.53, 2.33, 7.7], [-6.53, 5.01, 8.07], [-7.98, 5.27, 9.03], [-6.53, 2.35, 9.46], [-7.98, 2.41, 10.4], [-7.98, 5.4, 10.76], [-6.53, 6.23, 11.21], [-7.98, 1.01, 11.42], [-7.98, 3.8, 11.43], [-6.53, 0.22, 11.91], [-7.98, 3.58, 13.15], [-6.53, 7.6, 13.63], [-6.53, 2.78, 13.65], [-7.98, 5.17, 13.85], [-6.53, 6.0, 14.3], [-6.53, 1.38, 14.67], [-7.98, 1.41, 15.62], [-6.53, 6.19, 16.02], [-7.98, 6.22, 16.97], [-7.98, 1.59, 17.34], [-6.53, 2.43, 17.79], [-7.98, 4.82, 17.99], [-7.98, 0.0, 18.02], [-6.53, 4.01, 18.49], [-7.98, 7.38, 19.73], [-6.53, 3.8, 20.23], [-6.53, 6.58, 20.24], [-7.98, 1.38, 20.38], [-6.54, 2.19, 20.88], [-6.54, 5.19, 21.28], [-7.97, 5.21, 22.27], [-6.54, 2.25, 22.61], [-7.99, 2.35, 23.58], [-7.97, 5.21, 24.03], [-6.53, 6.07, 24.56], [-8.02, 0.87, 24.6], [-7.99, 3.63, 24.69], [-6.52, 0.11, 25.12], [-3.82, 2.32, 50.58], [-3.83, 4.61, 49.07], [-6.0, 1.04, 49.21], [-3.82, 7.24, 47.29], [-6.01, 3.49, 47.41], [-3.83, 2.09, 45.54], [-6.0, 6.03, 45.61], [-3.83, 4.68, 43.81], [-6.0, 0.88, 43.81], [-3.83, 7.21, 42.05], [-6.0, 3.41, 42.05], [-3.83, 2.15, 40.28], [-6.0, 5.95, 40.28], [-3.83, 4.68, 38.52], [-6.0, 0.88, 38.52], [-3.83, 7.21, 36.76], [-6.0, 3.41, 36.76], [-3.83, 2.15, 35.0], [-6.0, 5.95, 35.0], [-3.83, 4.68, 33.24], [-6.0, 0.88, 33.24], [-3.82, 7.18, 31.67], [-6.01, 3.32, 31.27], [-3.83, 2.23, 29.63], [-5.95, 6.05, 29.62], [-3.7, 4.53, 28.02], [-6.42, 0.46, 27.4], [-6.18, 3.44, 26.48], [-8.17, 2.32, 50.58], [-8.19, 4.61, 49.07], [-1.65, 1.04, 49.21], [-8.18, 7.24, 47.29], [-1.65, 3.49, 47.41], [-8.18, 2.09, 45.54], [-1.65, 6.03, 45.61], [-8.18, 4.68, 43.81], [-1.65, 0.88, 43.81], [-8.18, 7.21, 42.05], [-1.65, 3.41, 42.05], [-8.18, 2.15, 40.28], [-1.65, 5.95, 40.28], [-8.18, 4.68, 38.52], [-1.65, 0.88, 38.52], [-8.18, 7.21, 36.76], [-1.65, 3.41, 36.76], [-8.18, 2.15, 35.0], [-1.65, 5.95, 35.0], [-8.18, 4.68, 33.24], [-1.65, 0.88, 33.24], [-8.14, 7.19, 31.53], [-1.71, 3.38, 31.33], [-8.2, 2.31, 29.7], [-1.76, 6.03, 29.62], [-8.2, 4.89, 28.33], [-2.17, 0.2, 26.93], [-1.19, 3.24, 26.46]], "largest_force_eV_per_A": 0.059}, "notes_on_the_results": {"warnings": ["The slab of Si₃N₄ carries a field, by which its levels are put 0.22 eV higher at the interface than in its middle. The values are less sure for that.", "Alone, the slab of Si₃N₄ has states deep in its gap, as a face that isn't fully reconstructed does. Its bare levels, the dipole and the work may therefore be far from a real surface's, and so may the line-up where the crystals hardly bond.", "PbSe's bare levels, and so the dipole, are those of its partly filled plane, and may be far from a real surface's. So may the line-up, where the crystals hardly bond.", "Spin–orbit coupling may close or invert PbSe's gap, so its edges may be out by a few tenths of an eV.", "The joined cell has rearranged, moving an atom of Se in PbSe by 1.3 Å, and another search could end elsewhere.", "The comparison with measurements had no search of the whole zone, and took every spin–orbit shift from r²SCAN, so it doesn't test how the edges of PbSe are found here."]}, "run_times": ["structure search with the learned potential PET-MAD and D3 (182 atoms): 907 s on 16 vCPUs (AMD EPYC).", "r²SCAN+rVV10 potentials and edges of a bulk crystal in our DFT code, 2 runs (2 to 14 atoms): 4 to 7 s each on 16 vCPUs (AMD EPYC).", "HSE06 band edges of a bulk crystal in our DFT code, 2 runs (2 to 14 atoms): 6 to 12 s each on 16 vCPUs (AMD EPYC).", "r²SCAN+rVV10 relaxation of a slab in our DFT code, 3 runs (56 to 182 atoms): 102 to 216 s each on 16 vCPUs (AMD EPYC, Intel Xeon).", "r²SCAN+rVV10 single point of a slab in our DFT code, 3 runs (56 to 182 atoms): 69 to 431 s each on 16 vCPUs (AMD EPYC, Intel Xeon).", "HSE06 band edges of Si₃N₄, at listed points and over the zone, in our DFT code (14 atoms): 13 s on 16 vCPUs (Intel Xeon).", "HSE06 band edges of PbSe, at listed points and over the zone, in our DFT code (2 atoms): 9 s on 16 vCPUs (Intel Xeon).", "HSE06 band edges of PbSe over the zone, without and with spin–orbit coupling, each started from r²SCAN, in our DFT code (2 atoms): 41 s on 16 vCPUs (Intel Xeon)."]}